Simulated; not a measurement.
{"film": "amorphous In–Ga–Zn oxide (In:Ga:Zn = 3:2:1)", "defect": "an oxygen vacancy", "series": "Oxygen vacancies in amorphous In–Ga–Zn oxide (In:Ga:Zn = 3:2:1), from site to site", "method": "Plane-wave PAW DFT in our DFT code, at the one k-point (¼, ¼, ¼) and at the film's own fixed lattice. r²SCAN found the structures, with the middle of a smooth cutoff at 330 eV in the searches and then at 540 eV. HSE06, DD-PBE0 and HISS are single points at those structures, at 510 eV. DD-PBE0 has 1/ε∞ = 0.267 of exact exchange, by the film's calculated ε∞, and HISS is a double range-separated hybrid. An even number of electrons was relaxed without spin, and then tested for a lower magnetic state in r²SCAN, but in the hybrids only at saddles with a narrow gap. \"HSE06, relaxed\" is no single point, but has each structure converged again in HSE06. At each charge DFT relaxed starting structures about the site, and for a full shell that stayed there a learned potential proposed more. The lowest form at the site was taken, which needn't be the lowest in the cell. Where hops were searched, it then settled, step by step, into any lower minimum that it reaches with its electrons kept, either over less than 0.2 eV or, if that minimum is no hop away, by a way no higher than its lowest hop. Values are for the settled form unless they say otherwise. A vacancy lies at that O site of the perfect film which is left over when all O are matched to those by the least movement, so it can move while trapped electrons stay on some of the same metals. An ionised one often settles at another site, and its main level then includes that move. Annealing, which wasn't done, would let an ionised one find lower sites and the glass close up further about it, and so raise its levels. A hop moves an O or H by over 1.5 Å to another site, or changes what an H is bonded to. It keeps any trapped electrons at every minimum and saddle on its way, and in r²SCAN has a barrier back of at least 0.15 eV. Its barrier is r²SCAN's highest saddle over the start, with no zero-point energy or correction for images. Where it has several, those within 0.1 eV of that one were tested too, and some lower ones, as where its prefactor is large. Its rate adds the waiting time over any of them that lengthens the wait by a quarter or more in some method. An untested one may still be the slowest. A rate is along that one way, and counts no time in any minimum but the start. A hop's end may fall further. A single hop may be undone, so these aren't the activation energies of diffusion. Climbing-image nudged elastic bands (NEBs) ran towards the likeliest neighbouring minima. A saddle was sought at each hump, and any that converged was relaxed down both sides, until saddles, or NEBs with no hump, joined the two ends, or a few rounds had run. The lowest hops found are given, with each sort of end in turn. Rates are from harmonic transition-state theory with quantum modes and no thermal expansion, times Skodje and Truhlar's tunnelling factor for a parabolic barrier. A prefactor is one saddle's rate divided by exp(−barrier/kT), so it includes the zero-point energy, which the barrier leaves out. Every method's rate has r²SCAN's prefactor, in which any other mode within 15 cm⁻¹ of zero counts as 15. The modes are the whole cell's, at the lower cutoff. Structures and charges are r²SCAN's. In, Ga and Zn count as bonded to O within 2.65, 2.35 and 2.5 Å, and to H within 2.45, 2.2 and 2.25. A bond to O is broken or made if it passes that by 0.15 Å on both sides. Coordinates are in Å from the O, the vacant site, the H or the middle of two H.", "film's_making": "The film is modelled by 8 cubic, periodic and stoichiometric cells of 174 atoms, with no surface and no hydrogen of their own. A learned potential cooled each from a melt, at 10 K/ps from 1,900 to 700 K, at no pressure. r²SCAN relaxed the cells to zero pressure, though a cube keeps a shear stress of about 1 GPa, and aged them: it put a vacancy (neutral, and +2) or a proton at each O, or a hydride beside each metal atom, relaxed, undid that and relaxed again, and kept any form that was over 0.04 eV lower with no O–O or metal–metal bond. A wider search can still find lower ones. A sputtered or ALD film isn't made so, and its structure may differ.", "known_errors": "At 34 sites r²SCAN's search was repeated with twice the effort and another seed. Of their 50 lowest barriers, 37 stayed within 0.05 eV. The rest moved by a median of 24%, and three several-fold, mostly as the defect began in another form. At the full cutoff and with opposite finite differences, 12 hops' r²SCAN prefactors moved by 0.08 of a decade (root mean square; 20%), but the harmonic approximation itself wasn't tested. Converged again in cells eight times as large, in r²SCAN at the lower cutoff, 61 barriers moved by 0.10 eV (root mean square; 12% of their mean), and most where the defect rearranges the film widely. Nine more had saddles whose filled level lay over r²SCAN's conduction edge or within 0.3 eV of it, and at least four of those ionised. Even with their electrons kept at the defect, the nine fell by 25% on average (17% in HSE06 at those structures), and two by over 75%. At the same structures, 31 r²SCAN barriers differed in VASP by 0.05 eV (root mean square; 6%). Against the RPA at the same structures, 36 barriers of defects with H were on average 12% lower in r²SCAN, and 7 to 8% in HSE06 and DD-PBE0, while HISS's scattered by 12%. For 24 of bare vacancies, the root mean square difference was 5% in HSE06 and DD-PBE0, 10% in r²SCAN and 14% in HISS. ", "lab_check": "We found no measured barrier or rate that is known to be this defect's, so these values are unchecked. Models of films' anneals and transistors' drift that were built on like calculations have missed their tests against measurements.", "cell": {"atoms": "In36 Ga24 Zn12 O102", "side_Å": 13.08, "film's_density_g/cm³": 6.15}, "site": "cell 2, site 170 (In2Ga), an O that was chosen at random, apart from its cell's others", "charges": [{"charge": "+2", "start": {"vacant_O_site_in_the_perfect_film": {"its_metals_(and_how_many_O_each_has)": "Ga at 1.85 Å (4 O), In at 2.04 Å (5 O), In at 2.17 Å (6 O)", "Bader_charge_e": -1.3, "electron's_potential_energy_over_the_mean_at_O_eV": 0.07}}, "search": "13 relaxations at neighbouring places, 15 NEBs and 11 saddles, after pooling with another search in this cell", "hops": [{"hop": "the vacancy moves", "saddles_on_the_way": 2, "at_the_highest": "a rearrangement on the way", "film's_change": {"furthest_move": "O by 2.09 Å", "move_over_0.5_Å": "6 O, 2 Ga and 2 In", "bonds_broken": "5 In–O, 3 Ga–O and 1 Zn–O", "bonds_made": "2 In–O and 1 Ga–O"}, "saddle": {"its_unstable_mode_moves_most": "O", "moving_O's_metals": "In at 2.04 Å (5 O), In at 2.11 Å (6 O)", "atoms_within_3.5_Å_of_the_moving_O_xyz": "O 0.00 0.00 0.00; In 1.91 0.25 0.68; In -1.70 -0.09 1.25; Ga 0.37 -2.00 -1.66; Ga -1.59 1.66 -1.47; O -2.69 0.29 -0.83; O -1.99 -2.09 0.72; O -0.10 1.60 -2.52; O 1.91 -1.10 -2.06; O -0.56 -0.38 3.12; O 1.79 2.25 1.55; O -1.24 -1.75 -2.46; O 0.42 -3.34 -0.39; O -1.42 3.08 -0.15", "imaginary_wavenumber_cm⁻¹": 120}, "end": {"metals_about_the_emptied_site": "InGa2Zn"}, "end_over_the_start_eV": {"r²SCAN": -0.37, "HSE06": -0.4, "DD-PBE0": -0.41, "HISS": -0.52, "HSE06, relaxed": -0.42}, "barrier_eV": {"r²SCAN": 0.63, "HSE06": 0.59, "DD-PBE0": 0.58, "HISS": 0.51}, "barrier's_range_across_methods": {"eV": 0.12, "percent_of_their_mean": 21}, "zero-point_change_eV": 0.0, "other_saddles_that_slow_it": [{"over_r²SCAN's_highest_eV": {"r²SCAN": -0.08, "HSE06": -0.08, "DD-PBE0": -0.08, "HISS": -0.09}, "imaginary_wavenumber_cm⁻¹": 132, "zero-point_change_eV": 0.01, "prefactor_THz": {"100 °C": 36.0, "250 °C": 42.0, "400 °C": 45.0}}], "rates": {"100 °C": {"prefactor_THz": 56.0, "log10_of_the_rate_per_second": {"r²SCAN": 5.2, "HSE06": 5.8, "DD-PBE0": 5.8, "HISS": 6.8}, "range_in_decades": 1.6}, "250 °C": {"prefactor_THz": 66.0, "log10_of_the_rate_per_second": {"r²SCAN": 7.7, "HSE06": 8.0, "DD-PBE0": 8.1, "HISS": 8.8}, "range_in_decades": 1.2}, "400 °C": {"prefactor_THz": 71.0, "log10_of_the_rate_per_second": {"r²SCAN": 9.0, "HSE06": 9.3, "DD-PBE0": 9.3, "HISS": 9.9}, "range_in_decades": 0.9}}, "notes": ["At the saddle, relaxing in HSE06 led to another structure, with a move of 0.8 Å, so that has no value.", "Its rates count the other saddle given too, while the barrier and the prefactor beside them are those of r²SCAN's highest alone. A height over it is from single points at both saddles, as the search left them, with spin tested only at a narrow gap."]}, {"hop": "the vacancy moves", "saddles_on_the_way": 1, "film's_change": {"furthest_move": "O by 2.77 Å", "move_over_0.5_Å": "4 O and 2 Ga", "bonds_broken": "3 In–O and 2 Ga–O", "bonds_made": "2 In–O and 2 Ga–O"}, "saddle": {"its_unstable_mode_moves_most": "Ga", "moving_O's_metals": "Ga at 1.95 Å (5 O), In at 2.08 Å (5 O), Ga at 2.32 Å (4 O)", "atoms_within_3.5_Å_of_the_moving_O_xyz": "O 0.00 0.00 0.00; Ga -1.27 -0.83 -1.23; In -0.35 1.76 1.04; Ga 1.55 -0.43 -1.67; O -0.02 -0.12 -2.51; O -1.64 -2.22 -0.03; O 0.19 0.59 2.88; O 1.29 2.66 -0.07; O 3.01 0.32 -0.89; Ga 2.82 1.69 0.33; In 1.97 -0.60 2.59", "imaginary_wavenumber_cm⁻¹": 116}, "end": {"metals_about_the_emptied_site": "In2Ga2"}, "end_over_the_start_eV": {"r²SCAN": 0.12, "HSE06": 0.08, "DD-PBE0": 0.06, "HISS": -0.02}, "barrier_eV": {"r²SCAN": 1.32, "HSE06": 1.38, "DD-PBE0": 1.39, "HISS": 1.49, "HSE06, relaxed": 1.37}, "barrier's_range_across_methods": {"eV": 0.17, "percent_of_their_mean": 12}, "zero-point_change_eV": -0.02, "rates": {"100 °C": {"prefactor_THz": 36.0, "log10_of_the_rate_per_second": {"r²SCAN": -4.3, "HSE06": -5.1, "DD-PBE0": -5.2, "HISS": -6.6, "HSE06, relaxed": -5.0}, "range_in_decades": 2.3}, "250 °C": {"prefactor_THz": 35.0, "log10_of_the_rate_per_second": {"r²SCAN": 0.8, "HSE06": 0.3, "DD-PBE0": 0.1, "HISS": -0.8, "HSE06, relaxed": 0.3}, "range_in_decades": 1.7}, "400 °C": {"prefactor_THz": 35.0, "log10_of_the_rate_per_second": {"r²SCAN": 3.7, "HSE06": 3.2, "DD-PBE0": 3.1, "HISS": 2.4, "HSE06, relaxed": 3.3}, "range_in_decades": 1.3}}, "notes": ["At the end, relaxing in HSE06 led to another structure, with a move of 0.5 Å, so that has no value."]}, {"hop": "the vacancy moves", "saddles_on_the_way": 1, "film's_change": {"furthest_move": "O by 2.81 Å", "move_over_0.5_Å": "11 O, 3 In and 2 Ga", "bonds_broken": "9 In–O, 3 Ga–O and 1 Zn–O", "bonds_made": "9 In–O, 3 Ga–O and 1 Zn–O"}, "saddle": {"its_unstable_mode_moves_most": "O", "moving_O's_metals": "Ga at 1.81 Å (4 O), Ga at 1.82 Å (4 O), Zn at 2.29 Å (5 O)", "atoms_within_3.5_Å_of_the_moving_O_xyz": "O 0.00 0.00 0.00; Ga -0.68 -1.63 -0.41; Ga -0.75 1.62 0.37; Zn 1.48 -0.40 -1.70; O 0.70 2.63 -0.24; O 0.25 -1.84 -2.04; O -2.34 1.57 -0.56; O 0.29 -2.84 0.57; Ga 2.34 1.82 0.29; O 2.93 0.46 -0.75; O -2.42 -2.17 -0.30; O -0.98 2.31 2.12", "imaginary_wavenumber_cm⁻¹": 57}, "end": {"metals_about_the_emptied_site": "In2Zn"}, "end_over_the_start_eV": {"r²SCAN": 0.13, "HSE06": 0.09, "DD-PBE0": 0.08, "HISS": -0.06, "HSE06, relaxed": 0.09}, "barrier_eV": {"r²SCAN": 1.4, "HSE06": 1.49, "DD-PBE0": 1.49, "HISS": 1.52, "HSE06, relaxed": 1.5}, "barrier's_range_across_methods": {"eV": 0.12, "percent_of_their_mean": 8}, "zero-point_change_eV": -0.03, "rates": {"100 °C": {"prefactor_THz": 580.0, "log10_of_the_rate_per_second": {"r²SCAN": -4.2, "HSE06": -5.4, "DD-PBE0": -5.4, "HISS": -5.7, "HSE06, relaxed": -5.5}, "range_in_decades": 1.6}, "250 °C": {"prefactor_THz": 580.0, "log10_of_the_rate_per_second": {"r²SCAN": 1.3, "HSE06": 0.4, "DD-PBE0": 0.4, "HISS": 0.1, "HSE06, relaxed": 0.3}, "range_in_decades": 1.1}, "400 °C": {"prefactor_THz": 580.0, "log10_of_the_rate_per_second": {"r²SCAN": 4.3, "HSE06": 3.6, "DD-PBE0": 3.6, "HISS": 3.4, "HSE06, relaxed": 3.5}, "range_in_decades": 0.9}}}, {"hop": "the vacancy moves", "saddles_on_the_way": 3, "film's_change": {"furthest_move": "O by 3.14 Å", "move_over_0.5_Å": "4 O, 2 In and 1 Ga", "bonds_broken": "5 In–O and 1 Ga–O", "bonds_made": "3 In–O and 3 Ga–O"}, "saddle": {"its_unstable_mode_moves_most": "O", "moving_O's_metals": "In at 1.97 Å (4 O), In at 2.06 Å (5 O)", "atoms_within_3.5_Å_of_the_moving_O_xyz": "O 0.00 0.00 0.00; In -0.58 1.88 -0.17; In 1.29 -1.48 -0.60; O -0.43 -2.34 -1.28; In -2.15 -1.72 -0.15; O -1.17 -2.09 1.77; O -0.73 2.23 1.86; O 2.83 -0.17 -1.29; O -2.96 0.36 1.01; Ga -0.85 -0.75 3.04; O -2.30 1.67 -1.58; O 1.74 -2.45 1.28; O 0.94 -0.38 3.27", "imaginary_wavenumber_cm⁻¹": 113}, "end": {"metals_about_the_emptied_site": "In3"}, "end_over_the_start_eV": {"r²SCAN": 1.38, "HSE06": 1.32, "DD-PBE0": 1.31, "HISS": 1.28, "HSE06, relaxed": 1.3}, "barrier_eV": {"r²SCAN": 1.61, "HSE06": 1.66, "DD-PBE0": 1.67, "HISS": 1.71, "HSE06, relaxed": 1.65}, "barrier's_range_across_methods": {"eV": 0.1, "percent_of_their_mean": 6}, "zero-point_change_eV": -0.01, "other_saddles_that_slow_it": [{"over_r²SCAN's_highest_eV": {"r²SCAN": -0.09, "HSE06": -0.05, "DD-PBE0": -0.04, "HISS": 0.08}, "imaginary_wavenumber_cm⁻¹": 39, "zero-point_change_eV": -0.03, "prefactor_THz": {"100 °C": 51.0, "250 °C": 47.0, "400 °C": 45.0}}], "rates": {"100 °C": {"prefactor_THz": 36.0, "log10_of_the_rate_per_second": {"r²SCAN": -8.2, "HSE06": -8.9, "DD-PBE0": -9.0, "HISS": -10.5, "HSE06, relaxed": -8.8}, "range_in_decades": 2.3}, "250 °C": {"prefactor_THz": 39.0, "log10_of_the_rate_per_second": {"r²SCAN": -2.0, "HSE06": -2.5, "DD-PBE0": -2.6, "HISS": -3.6, "HSE06, relaxed": -2.4}, "range_in_decades": 1.7}, "400 °C": {"prefactor_THz": 41.0, "log10_of_the_rate_per_second": {"r²SCAN": 1.5, "HSE06": 1.0, "DD-PBE0": 1.0, "HISS": 0.2, "HSE06, relaxed": 1.1}, "range_in_decades": 1.3}}, "notes": ["Its rates count the other saddle given too, while the barrier and the prefactor beside them are those of r²SCAN's highest alone. A height over it is from single points at both saddles, as the search left them, with spin tested only at a narrow gap. Relaxed HSE06 takes HSE06's."]}]}, {"charge": "0", "start": {"vacant_O_site_in_the_perfect_film": {"its_metals_(and_how_many_O_each_has)": "Ga at 1.85 Å (4 O), In at 2.04 Å (5 O), In at 2.17 Å (6 O)", "Bader_charge_e": -1.3, "electron's_potential_energy_over_the_mean_at_O_eV": 0.07}, "trapped_electrons": {"of_the_highest_filled_level": "In with 4 O has 31% (and gains 0.79 e), In with 5 O has 5% (and gains 0.15 e)", "closest_of_those_metals": "In–In at 3.39 Å, against 3.63 in the perfect film"}}, "search": "14 relaxations at neighbouring places, 14 NEBs and 14 saddles", "ionising": "It can give electrons to the conduction band. In r²SCAN the lowest such way found has its top 0.02 eV over the start. That is only an upper bound, and has no rate, since the band lies well over its true edge at this k-point.", "hops": "None with a converged saddle and its electrons trapped all the way was found within about 3.5 eV, which doesn't show that there is none."}], "note_on_the_runs": "A run of rough relaxations has up to four, with the time of all and the steps of the longest.", "run_times": ["rough r²SCAN relaxations of a search, in our DFT code, 8 runs (173 atoms): 103 to 695 s each on 8 vCPUs (AMD EPYC).", "rough r²SCAN bands, with their saddles and descents, in our DFT code, 29 runs (173 atoms): 157 to 1,876 s each on 8 vCPUs (AMD EPYC, Intel Xeon).", "a rough r²SCAN saddle and its descents, in our DFT code (173 atoms): 275 s on 4 vCPUs (AMD EPYC).", "r²SCAN saddle search and single point, in our DFT code, 5 runs (173 atoms): 214 to 562 s each on 8 vCPUs (AMD EPYC, AMD EPYC 9755).", "single points in HSE06, DD-PBE0, HISS, with the search for lower states, in our DFT code, 2 runs (173 atoms): 40 to 47 s each on one H100.", "HSE06 saddle search and single point, in our DFT code (173 atoms): 65 s on one H100.", "r²SCAN relaxation and single point, in our DFT code, 4 runs (173 atoms): 164 to 370 s each on 8 vCPUs (AMD EPYC, AMD EPYC 9755).", "HSE06 relaxation and single point, in our DFT code (173 atoms): 28 s on one H100.", "the whole cell's rough r²SCAN force constants, by finite differences, in our DFT code, 4 runs (173 atoms): 168 to 180 s each on one H200.", "the whole cell's rough r²SCAN force constants, by finite differences, in our DFT code, 3 runs (173 atoms): 193 to 250 s each on one H100.", "single points in HSE06, DD-PBE0, HISS, with the search for lower states, in our DFT code, 6 runs (173 atoms): 37 to 43 s each on one H200.", "HSE06 saddle search and single point, in our DFT code, 3 runs (173 atoms): 29 to 32 s each on one H200.", "HSE06 relaxation and single point, in our DFT code, 3 runs (173 atoms): 21 to 22 s each on one H200.", "single points in r²SCAN, HSE06, DD-PBE0, HISS, with the search for lower states, in our DFT code, 4 runs (173 atoms): 42 to 47 s each on one H100."]}